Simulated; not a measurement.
{"material": "P6₃/mmc Hf(0001) on I4/mcm TlInTe₂(100)", "family": "metals on semiconductors and insulators", "design": {"substrate": "TlInTe2", "film": "Hf", "fit": 1}, "method": "One abrupt interface between two stoichiometric slabs in vacuum, at 0 K, with the film strained to the substrate. Indices are on the axes of each space group's standard setting. Each crystal was relaxed beforehand in r²SCAN+rVV10 in VASP. The learned potential PET-MAD ranked its faces and endings, and with D3 chose the arrangement, and but for magnetic metals and some other magnets set the film's thinning and inner displacements and each slab's far face, which DFT holds as they are. r²SCAN+rVV10 in our DFT code (PAW, 480 eV, dipole correction) relaxed up to 6 Å on each side of the interface, and the same atoms of each slab alone, for up to three pairs of endings. The values are those of the pair with the highest work of separation less the cost of its two cuts, which is the potential's less what the bare slabs gain in DFT. Band edges are those of the unstrained bulk crystals in HSE06, plus any spin–orbit shift from r²SCAN in VASP, lined up by the atoms' potentials in each slab's middle, and followed to the interface along any field there.", "check_against_measurements": {"summary": "The barriers were compared with published measurements on 249 pairs, whatever face was measured and with a pair's two barriers related by its measured gap, and were 0.45 eV off for electrons and 0.53 for holes (root mean square), with the largest misses on wide gaps. Their differences between two substrates under one metal beat predicting none, though for electrons only narrowly without the gaps of over 5 eV, but those between two metals on one substrate didn't: they were 0.44 eV off against 0.38, though 70% of those measured at 0.2 eV or more had the right sign. The works were compared with those of 62 pairs, mostly from liquid drops on ceramics or glass and then raised by 28% (the median by which the solid metals' calculated surface energies exceed their liquids' measured surface tensions), and were 0.76 J/m² too high on average, most of all on nitrides, SiC and diamond, and their differences were worse than predicting none (1.04 against 0.54 J/m²). The dipole is unchecked. Where two metals' barriers were calculated to differ by 0.65 eV or more, the measured difference was typically a third of that, so a ranking of metals is the calculation's, and may not hold in real contacts. The 25 electron barriers that were calculated at 0.6 eV or less, with 1.5 eV or more for holes, were 0.5 eV too low on average. About a fifth of the library was added after this comparison: most of its magnets, ordered alloys and semimetals, every crystal of over 24 atoms, and those with Pr, Nd or a noble gas. Eleven electron barriers with those metals, seven of them Cr's, were then 0.77 eV off, or 0.43 without Cr on BN, which was 2.2 eV too low. Three more were stopped unfinished.", "properties": {"electron barrier": {"bar": "missed, with an error in a change of substrate of 0.63 eV, against a bar of 0.40 and 1.31 for predicting no change", "least_change_taken_as_resolved": "0.65 eV"}, "hole barrier": {"bar": "missed, with an error in a change of substrate of 0.80 eV, against a bar of 0.40 and 1.71 for predicting no change", "least_change_taken_as_resolved": "0.8 eV"}}, "failed": {"a barrier's change between two metals on one substrate": "an error of 0.44 eV, against a bar of 0.40 and 0.38 for predicting no change", "work of separation": "an error in a change of 1.04 J/m², against a bar of 0.45 and 0.54 for predicting no change"}}, "known_limit": "Against measurements of liquid metals on crystals with a gap, this method's works of separation did worse than predicting no change. They are those of ideal, clean faces, and can be many times the measured ones, above all on diamond, SiC and nitrides.", "warnings": ["Spin–orbit coupling may close or invert TlInTe₂'s gap, which these edges don't allow for, so they may be out by a few tenths of an eV.", "Nothing tests how far the two crystals would react in time, or whether this interface could be grown. Other faces, endings or oxygen contents can give very different values."], "caution": "Some of these results are doubtful; see the notes after them.", "substrate": {"formula": "TlInTe2", "space_group": "I4/mcm", "lattice_lengths_A": [8.534, 8.534, 7.23], "face": "(100)", "cells_in_the_ending": 1, "outer_planes_before_relaxing": "Te₂, Tl₂In₂ at 1.5 Å", "on_the_relaxed_bare_face": "each element's outermost atom lies at a depth of 0.0 Å for Te, 1.5 Å for In and 1.7 Å for Tl", "hse06_gap_eV": 0.91, "r2scan_rvv10_gap_without_spin_orbit_coupling_eV": 0.71, "spin_orbit_coupling_included": true, "bare_ionisation_energy_eV": 5.5, "bare_electron_affinity_eV": 4.59}, "film": {"formula": "Hf", "space_group": "P6_3/mmc", "lattice_lengths_A": [3.183, 3.183, 5.022], "face": "(0001)", "cells_in_the_ending": 1, "outer_planes_before_relaxing": "Hf, Hf at 2.5 Å", "note": "The lattice lengths are the unstrained crystal's, and the bare levels the strained film's.", "bare_work_function_eV": 4.61}, "fit": "14 cells of Hf(0001) on 2 of TlInTe₂(100), with [5-4-10] along [010], in 123.4 Å² and 166 atoms; the film is strained by +1.4% and −0.9% in the plane and −0.1% along its normal", "values": {"electron_barrier_eV": 0.11, "hole_barrier_eV": 0.8, "work_of_separation_J_per_m2": 1.99, "shortest_distance_across_A": 2.78, "interface_dipole_eV": -0.09}, "standard_errors": {"electron_barrier_eV": 0.2, "hole_barrier_eV": 0.2, "interface_dipole_eV": 0.2}, "definitions": {"electron_barrier_eV": "The substrate's conduction edge less the Fermi level.", "hole_barrier_eV": "The Fermi level less the substrate's valence edge.", "work_of_separation_J_per_m2": "The energy to part the interface into two relaxed slabs, with the film still strained.", "shortest_distance_across_A": "The shortest distance between an atom of the substrate and one of the film.", "interface_dipole_eV": "How far joining raises the film's levels against the substrate's, from where a common vacuum level puts them.", "standard_errors": "Rough allowances for tied endings, a field in a slab, charge in r²SCAN's bands or a semimetal's gap on the k-mesh. They aren't statistical, and leave out the method's own error."}, "search": ["the learned potential PET-MAD, with D3's dispersion, relaxed 32 placings, and has a work of separation of 1.78 J/m² for this one", "TlInTe₂ ends, before relaxing and in one cell of its face, in Te₂, Tl₂In₂ at 1.5 Å", "Hf ends, before relaxing and in one cell of its face, in Hf, Hf at 2.5 Å"], "other_endings": [], "bonding": "shortest distance across 2.78 Å (Hf–Te, the film's atom first); contacts within 1.17 times their covalent radii and 0.7 Å of both atoms' shortest: Hf–Te 12.2 per nm² at 2.78–3.48 Å, Hf–In 7.3 per nm² at 2.84–3.41 Å, Hf–Tl 2.4 per nm² at 3.23–3.64 Å", "structure": {"cell_A": [[0.0, 8.534, 0.0], [-14.46, 0.0, 0.0], [0.0, 0.0, 50.4]], "symbols": "Te Te Tl Tl In In Te Te Te Te Tl Tl In In Te Te Te Te Tl Tl In In Te Te Te Te Tl Tl In In Te Te Te Te Tl Tl In In Te Te Te Te Tl Tl In In Te Te Te Te Tl Tl In In Te Te Te Te Tl Tl In In Te Te Te Te Tl Tl In In Te Te Te Te Tl Tl In In Te Te Te Te Tl Tl In In Te Te Te Te Tl Tl In In Te Te Hf Hf Hf Hf Hf Hf Hf Hf Hf Hf Hf Hf Hf Hf Hf Hf Hf Hf Hf Hf Hf Hf Hf Hf Hf Hf Hf Hf Hf Hf Hf Hf Hf Hf Hf Hf Hf Hf Hf Hf Hf Hf Hf Hf Hf Hf Hf Hf Hf Hf Hf Hf Hf Hf Hf Hf Hf Hf Hf Hf Hf Hf Hf Hf Hf Hf Hf Hf Hf Hf", "substrate_atoms": 96, "positions_from_the_learned_potential_A": [[-3.62, 6.98, 6.94], [-7.24, 1.57, 6.94], [-5.42, 4.28, 8.66], [-1.81, 4.25, 8.66], [-5.43, 0.01, 8.41], [-1.81, 0.0, 8.41], [-3.62, 1.52, 10.01], [-7.23, 7.03, 10.01], [-0.0, 2.72, 11.28], [-3.62, 5.81, 11.28], [-1.81, 0.0, 12.81], [-5.42, 0.0, 12.81], [-1.81, 4.27, 12.81], [-5.42, 4.27, 12.81], [-7.23, 5.81, 14.35], [-3.62, 2.73, 14.35], [-3.62, 7.0, 15.54], [-7.23, 1.54, 15.54], [-5.42, 4.27, 17.08], [-1.81, 4.27, 17.08], [-5.42, 8.53, 17.08], [-1.81, 0.0, 17.08], [-3.62, 1.54, 18.62], [-7.23, 7.0, 18.62], [-0.0, 2.73, 19.81], [-3.62, 5.81, 19.81], [-1.81, 0.0, 21.35], [-5.42, 0.0, 21.35], [-1.81, 4.27, 21.35], [-5.42, 4.27, 21.35], [-7.23, 5.81, 22.89], [-3.62, 2.73, 22.89], [-3.62, 7.0, 24.08], [-7.23, 1.54, 24.08], [-5.42, 4.27, 25.61], [-1.81, 4.27, 25.61], [-5.42, 8.53, 25.61], [-1.81, 0.0, 25.61], [-3.64, 1.54, 27.24], [-7.23, 6.93, 27.13], [-0.46, 2.96, 29.19], [-3.34, 5.93, 28.44], [-2.12, 0.13, 30.3], [-5.72, 0.05, 29.53], [-2.05, 4.88, 30.83], [-5.24, 4.0, 28.98], [-6.2, 5.73, 31.28], [-4.12, 2.59, 31.32], [-10.85, 6.98, 6.94], [-0.01, 1.57, 6.94], [-12.65, 4.28, 8.66], [-9.04, 4.25, 8.66], [-12.66, 0.01, 8.41], [-9.04, 0.0, 8.41], [-10.85, 1.52, 10.01], [-0.0, 7.03, 10.01], [-7.23, 2.72, 11.28], [-10.85, 5.81, 11.28], [-9.04, 0.0, 12.81], [-12.65, 0.0, 12.81], [-9.04, 4.27, 12.81], [-12.65, 4.27, 12.81], [-14.46, 5.81, 14.35], [-10.85, 2.73, 14.35], [-10.85, 7.0, 15.54], [0.0, 1.54, 15.54], [-12.65, 4.27, 17.08], [-9.04, 4.27, 17.08], [-12.65, 8.53, 17.08], [-9.04, 0.0, 17.08], [-10.85, 1.54, 18.62], [0.0, 7.0, 18.62], [-7.23, 2.73, 19.81], [-10.85, 5.81, 19.81], [-9.04, 0.0, 21.35], [-12.65, 0.0, 21.35], [-9.04, 4.27, 21.35], [-12.65, 4.27, 21.35], [-14.46, 5.81, 22.89], [-10.85, 2.73, 22.89], [-10.85, 7.0, 24.08], [0.0, 1.54, 24.08], [-12.65, 4.27, 25.61], [-9.04, 4.27, 25.61], [-12.65, 8.53, 25.61], [-9.04, 0.0, 25.61], [-10.81, 1.55, 27.13], [-0.02, 6.98, 27.15], [-7.62, 2.73, 28.51], [-11.02, 5.21, 29.14], [-9.01, 7.46, 30.28], [-12.92, 0.33, 29.29], [-8.96, 4.07, 30.8], [-12.79, 3.73, 30.89], [-13.98, 6.59, 31.3], [-10.58, 1.49, 31.32], [-4.89, 6.47, 43.46], [-3.53, 7.71, 41.04], [-4.89, 6.46, 38.48], [-3.49, 7.68, 35.99], [-4.77, 6.52, 33.55], [-6.96, 0.38, 43.46], [-5.6, 1.62, 41.04], [-6.95, 0.36, 38.48], [-5.6, 1.61, 35.88], [-6.96, 0.35, 33.45], [-5.93, 3.43, 43.46], [-4.56, 4.67, 41.04], [-5.92, 3.41, 38.48], [-4.59, 4.63, 35.93], [-6.0, 3.43, 33.42], [-10.06, 8.3, 43.46], [-8.69, 1.01, 41.04], [-10.05, 8.29, 38.48], [-8.67, 0.99, 35.94], [-10.03, 8.23, 33.53], [-9.03, 2.82, 43.46], [-7.66, 4.06, 41.04], [-9.02, 2.8, 38.48], [-7.65, 4.05, 35.95], [-9.0, 2.79, 33.52], [-7.99, 5.86, 43.46], [-6.63, 7.1, 41.04], [-7.99, 5.85, 38.48], [-6.65, 7.09, 35.88], [-8.13, 5.8, 33.44], [-13.16, 7.69, 43.46], [-11.79, 0.4, 41.04], [-13.15, 7.68, 38.48], [-11.75, 0.45, 36.0], [-13.08, 7.84, 33.61], [-12.12, 2.21, 43.46], [-10.76, 3.45, 41.04], [-12.12, 2.19, 38.48], [-10.76, 3.5, 35.89], [-12.22, 2.26, 33.56], [-11.09, 5.25, 43.46], [-9.73, 6.49, 41.04], [-11.08, 5.24, 38.48], [-9.77, 6.46, 35.94], [-11.14, 5.32, 33.31], [-1.8, 7.08, 43.46], [-0.43, 8.32, 41.04], [-1.79, 7.07, 38.48], [-0.45, 8.34, 35.92], [-1.76, 7.05, 33.39], [-0.76, 1.6, 43.46], [-13.86, 2.84, 41.04], [-0.76, 1.58, 38.48], [-13.9, 2.83, 35.97], [-0.76, 1.62, 33.45], [-14.19, 4.64, 43.46], [-12.83, 5.88, 41.04], [-14.18, 4.63, 38.48], [-12.82, 5.87, 35.89], [-14.25, 4.58, 33.5], [-3.86, 0.99, 43.46], [-2.5, 2.23, 41.04], [-3.85, 0.97, 38.48], [-2.49, 2.22, 35.94], [-3.79, 0.85, 33.55], [-2.83, 4.03, 43.46], [-1.46, 5.27, 41.04], [-2.82, 4.02, 38.48], [-1.46, 5.3, 35.96], [-2.82, 4.06, 33.56]], "relaxed_positions_A": [[-3.62, 6.98, 6.94], [-7.24, 1.57, 6.94], [-5.42, 4.28, 8.66], [-1.81, 4.25, 8.66], [-5.43, 0.01, 8.41], [-1.81, 0.0, 8.41], [-3.62, 1.52, 10.01], [-7.23, 7.03, 10.01], [-0.0, 2.72, 11.28], [-3.62, 5.81, 11.28], [-1.81, 0.0, 12.81], [-5.42, 0.0, 12.81], [-1.81, 4.27, 12.81], [-5.42, 4.27, 12.81], [-7.23, 5.81, 14.35], [-3.62, 2.73, 14.35], [-3.62, 7.0, 15.54], [-7.23, 1.54, 15.54], [-5.42, 4.27, 17.08], [-1.81, 4.27, 17.08], [-5.42, 8.53, 17.08], [-1.81, 0.0, 17.08], [-3.62, 1.54, 18.62], [-7.23, 7.0, 18.62], [0.0, 2.73, 19.81], [-3.62, 5.81, 19.81], [-1.81, 0.0, 21.35], [-5.42, 0.0, 21.35], [-1.81, 4.27, 21.35], [-5.42, 4.27, 21.35], [-7.23, 5.81, 22.89], [-3.62, 2.73, 22.89], [-3.62, 7.0, 24.08], [-7.23, 1.54, 24.08], [-5.42, 4.27, 25.61], [-1.81, 4.27, 25.61], [-5.42, 8.53, 25.61], [-1.81, 0.0, 25.61], [-3.6, 1.61, 27.09], [-7.23, 6.96, 27.12], [0.18, 2.9, 28.47], [-3.32, 5.86, 28.44], [-1.66, 0.41, 30.76], [-5.08, 0.0, 29.43], [-3.08, 6.12, 31.22], [-5.35, 4.14, 29.18], [-6.42, 6.02, 31.31], [-4.13, 2.63, 31.36], [-10.85, 6.98, 6.94], [-0.01, 1.57, 6.94], [-12.65, 4.28, 8.66], [-9.04, 4.25, 8.66], [-12.66, 0.01, 8.41], [-9.04, 0.0, 8.41], [-10.85, 1.52, 10.01], [-0.0, 7.03, 10.01], [-7.23, 2.72, 11.28], [-10.85, 5.81, 11.28], [-9.04, 0.0, 12.81], [-12.65, 0.0, 12.81], [-9.04, 4.27, 12.81], [-12.65, 4.27, 12.81], [-14.46, 5.81, 14.35], [-10.85, 2.73, 14.35], [-10.85, 7.0, 15.54], [0.0, 1.54, 15.54], [-12.65, 4.27, 17.08], [-9.04, 4.27, 17.08], [-12.65, 8.53, 17.08], [-9.04, 0.0, 17.08], [-10.85, 1.54, 18.62], [0.0, 7.0, 18.62], [-7.23, 2.73, 19.81], [-10.85, 5.81, 19.81], [-9.04, 0.0, 21.35], [-12.65, 0.0, 21.35], [-9.04, 4.27, 21.35], [-12.65, 4.27, 21.35], [-14.46, 5.81, 22.89], [-10.85, 2.73, 22.89], [-10.85, 7.0, 24.08], [0.0, 1.54, 24.08], [-12.65, 4.27, 25.61], [-9.04, 4.27, 25.61], [-12.65, 8.53, 25.61], [-9.04, 0.0, 25.61], [-10.83, 1.52, 27.14], [-0.01, 6.94, 27.09], [-7.67, 2.86, 28.38], [-10.59, 6.42, 31.3], [-8.4, 8.48, 30.14], [-12.9, 0.14, 29.42], [-8.04, 3.29, 31.16], [-14.21, 2.93, 31.23], [-14.5, 6.11, 31.37], [-10.72, 1.88, 31.4], [-5.0, 6.36, 43.56], [-3.63, 7.6, 41.15], [-4.99, 6.35, 38.59], [-3.59, 7.63, 36.11], [-4.86, 6.4, 33.68], [-7.06, 0.27, 43.56], [-5.7, 1.51, 41.15], [-7.06, 0.25, 38.59], [-5.73, 1.5, 35.94], [-7.05, 0.24, 33.51], [-6.03, 3.31, 43.56], [-4.67, 4.55, 41.15], [-6.02, 3.3, 38.59], [-4.66, 4.52, 36.02], [-6.06, 3.36, 33.52], [-10.16, 8.19, 43.56], [-8.8, 0.9, 41.15], [-10.16, 8.18, 38.59], [-8.78, 0.84, 36.06], [-10.13, 8.21, 33.55], [-9.13, 2.7, 43.56], [-7.77, 3.94, 41.15], [-9.12, 2.69, 38.59], [-7.73, 3.96, 36.05], [-9.08, 2.64, 33.73], [-8.1, 5.75, 43.56], [-6.73, 6.99, 41.15], [-8.09, 5.74, 38.59], [-6.75, 7.0, 35.99], [-8.23, 5.73, 33.54], [-13.26, 7.58, 43.56], [-11.9, 0.29, 41.15], [-13.25, 7.57, 38.59], [-11.89, 0.26, 36.02], [-13.22, 7.6, 33.51], [-12.23, 2.1, 43.56], [-10.86, 3.34, 41.15], [-12.22, 2.08, 38.59], [-10.88, 3.32, 36.07], [-12.35, 2.1, 33.69], [-11.2, 5.14, 43.56], [-9.83, 6.38, 41.15], [-11.19, 5.13, 38.59], [-9.85, 6.36, 36.02], [-11.22, 4.99, 33.6], [-1.9, 6.97, 43.56], [-0.54, 8.21, 41.15], [-1.89, 6.96, 38.59], [-0.46, 8.2, 36.07], [-1.84, 7.02, 33.69], [-0.87, 1.49, 43.56], [-13.96, 2.73, 41.15], [-0.86, 1.47, 38.59], [-13.97, 2.71, 36.15], [-0.83, 1.48, 33.7], [-14.29, 4.53, 43.56], [-12.93, 5.77, 41.15], [-14.29, 4.52, 38.59], [-12.93, 5.81, 36.03], [-14.3, 4.43, 33.75], [-3.97, 0.88, 43.56], [-2.6, 2.12, 41.15], [-3.96, 0.86, 38.59], [-2.63, 2.13, 36.03], [-3.9, 0.76, 33.6], [-2.93, 3.92, 43.56], [-1.57, 5.16, 41.15], [-2.93, 3.91, 38.59], [-1.63, 5.16, 36.07], [-2.85, 3.93, 33.57]], "largest_force_eV_per_A": 0.079}, "notes_on_the_results": {"warnings": ["The Fermi level has reached r²SCAN's own conduction band, whose carriers hold it back, so the barriers are less sure. The edges are read just behind the relaxed atoms.", "The joined cell has rearranged, moving an atom of Te in TlInTe₂ by 3.0 Å, and another search could end elsewhere.", "The crystals have begun to react or mix, and the values include that. These atoms have lost at least half of their shortest bonds to their own crystal, and are bonded to the other: 1 Te of TlInTe₂ (from In to Hf)."]}, "run_times": ["structure search with the learned potential PET-MAD and D3 (166 atoms): 263 s on 16 vCPUs (AMD EPYC).", "r²SCAN+rVV10 potentials and edges of a bulk crystal in our DFT code (8 atoms): 8 s on 16 vCPUs (Intel Xeon).", "HSE06 band edges of a bulk crystal in our DFT code (8 atoms): 12 s on 16 vCPUs (AMD EPYC).", "r²SCAN+rVV10 relaxation of a slab in our DFT code, 3 runs (70 to 166 atoms): 330 to 3,214 s each on 16 vCPUs (Intel Xeon).", "r²SCAN+rVV10 single point of a slab in our DFT code (166 atoms): 409 s on 60 vCPUs (Intel Xeon).", "r²SCAN+rVV10 single point of a slab in our DFT code, 2 runs (70 to 96 atoms): 160 to 314 s each on 16 vCPUs (Intel Xeon)."]}